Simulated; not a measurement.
{"formula": "BaMgB2O5", "space_group": "P2_1/c", "property": "phonon spectrum", "method": {"name": "harmonic phonons by finite displacements in r²SCAN", "program": "The DFT code for the forces and phonopy 4.13 for the interpolation, with our own scripts for the force constants and sums", "known_error": "In our tests of r²SCAN on insulators without moments, the highest optical frequency at Γ, without any longitudinal shift, was typically 1.3% from the measured one (91 crystals) and the entropy at 298 K 1.2% (62), with nine in ten within about 6 and 4%, but one soft polar mode was 30% too low."}, "notes": ["The force constants are from frozen waves at 8 distinct wavevectors, on a superlattice that is at least 10 Å across.", "The LO–TO splitting is from Born charges and ε∞ found by perturbation theory with r²SCAN.", "The optical frequencies at Γ are without the shift of the longitudinal modes.", "The sums over the modes are given whether or not the crystal survives to each temperature, and leave out anharmonicity and thermal expansion.", "An instability between the calculated wavevectors could be missed, as could a weak one to a uniform strain.", "The Debye temperature is that of a Debye spectrum with the same mean frequency, and can lie far from the usual one, which rests on the sound waves.", "The dispersion's lines are in the reciprocal axes of the conventional cell, and run from Γ up to the wave that doubles the primitive cell. A point with * is interpolated, which is least sure for the lowest branches, and can make a real mode imaginary. At ζ = 0 the longitudinal modes have their shift for that direction. Only the lowest and the highest modes are listed, and … stands for the rest.", "Wavevectors q are in the reciprocal axes of the conventional cell.", "The remaining notes are on the crystal's structure and ground state.", "The gap in r²SCAN is typically 20 to 30% too narrow, by our tests."], "structure": {"cell": {"a": 6.956, "b": 5.404, "c": 12.137, "beta": 103.75}, "sites": [["Ba", "4e", 0.1749, 0.1073, 0.1834], ["Mg", "4e", 0.3535, 0.5916, 0.3963], ["B", "4e", 0.2087, 0.0914, 0.4393], ["B", "4e", 0.369, 0.6386, 0.1202], ["O", "4e", 0.1528, 0.1811, 0.8947], ["O", "4e", 0.1655, 0.6203, 0.8785], ["O", "4e", 0.3192, 0.08, 0.5535], ["O", "4e", 0.3624, 0.6214, 0.2301], ["O", "4e", 0.4146, 0.6513, 0.5697]], "relaxed_in": "r²SCAN", "starting_structure": "a guess, made by putting other elements into another crystal's structure, and relaxing or resizing it with learned potentials"}, "values": {"has_imaginary_modes": false, "highest_frequency_cm-1": 1464, "optical_frequencies_at_gamma_cm-1": [57, 68, 72, 72, 80, 87, 89, 92, 100, 115, 117, 124, 128, 138, 143, 146, 148, 155, 159, 169, 175, 178, 180, 191, 191, 193, 206, 207, 215, 238, 240, 244, 251, 252, 265, 267, 270, 272, 293, 294, 301, 313, 322, 324, 335, 349, 351, 353, 358, 369, 372, 375, 386, 405, 406, 425, 427, 470, 470, 475, 484, 491, 496, 501, 502, 625, 625, 634, 639, 667, 670, 670, 675, 724, 724, 727, 728, 752, 753, 766, 769, 846, 847, 849, 849, 1001, 1005, 1006, 1008, 1141, 1149, 1151, 1199, 1262, 1268, 1268, 1283, 1337, 1340, 1346, 1348, 1376, 1381, 1405, 1427], "highest_longitudinal_frequency_at_gamma_cm-1": 1464, "frequencies_at_zone_boundary_cm-1": {"q = (0, 0, 1/2)": [32, 32, 52, 52, 68, 68, 76, 76, 90, 90, 98, 98, 122, 122, 124, 124, 138, 138, 148, 148, 161, 161, 173, 173, 184, 184, 186, 186, 202, 202, 209, 209, 227, 227, 246, 246, 263, 263, 274, 274, 277, 277, 304, 304, 321, 321, 332, 332, 346, 346, 364, 364, 380, 380, 393, 393, 405, 405, 426, 426, 471, 471, 481, 481, 494, 494, 502, 502, 629, 629, 640, 640, 669, 669, 672, 672, 724, 724, 728, 728, 753, 753, 768, 768, 846, 846, 850, 850, 1003, 1003, 1007, 1007, 1150, 1150, 1199, 1199, 1268, 1268, 1285, 1285, 1339, 1339, 1346, 1346, 1393, 1393, 1434, 1434], "q = (1/2, 0, 0)": [45, 50, 62, 62, 70, 74, 83, 83, 85, 91, 95, 101, 118, 123, 127, 128, 128, 144, 151, 154, 161, 161, 171, 172, 183, 183, 195, 196, 197, 206, 208, 215, 229, 241, 244, 251, 253, 256, 267, 269, 274, 284, 295, 296, 309, 321, 328, 329, 351, 351, 354, 358, 368, 379, 393, 403, 404, 410, 429, 438, 469, 470, 477, 485, 487, 498, 500, 509, 626, 628, 633, 637, 667, 671, 671, 677, 729, 734, 742, 746, 752, 760, 761, 762, 847, 849, 850, 850, 1001, 1006, 1007, 1007, 1157, 1162, 1166, 1173, 1257, 1259, 1274, 1285, 1338, 1340, 1343, 1348, 1377, 1381, 1381, 1426], "q = (1/2, 0, 1/2)": [51, 51, 65, 65, 75, 75, 85, 85, 89, 89, 101, 101, 120, 120, 127, 127, 140, 140, 151, 151, 164, 164, 168, 168, 182, 182, 189, 189, 206, 206, 210, 210, 226, 226, 243, 243, 258, 258, 272, 272, 273, 273, 304, 304, 314, 314, 328, 328, 345, 345, 353, 353, 376, 376, 403, 403, 409, 409, 437, 437, 470, 470, 481, 481, 494, 494, 502, 502, 628, 628, 632, 632, 669, 669, 674, 674, 731, 731, 744, 744, 753, 753, 765, 765, 848, 848, 849, 849, 1004, 1004, 1006, 1006, 1145, 1145, 1181, 1181, 1257, 1257, 1281, 1281, 1338, 1338, 1345, 1345, 1376, 1376, 1409, 1409], "q = (0, 1/2, 0)": [58, 58, 77, 77, 82, 82, 85, 85, 99, 99, 104, 104, 118, 118, 127, 127, 146, 146, 159, 159, 165, 165, 171, 171, 188, 188, 208, 208, 214, 214, 229, 229, 246, 246, 250, 250, 260, 260, 280, 280, 286, 286, 288, 288, 318, 318, 325, 325, 350, 350, 360, 360, 374, 374, 394, 394, 408, 408, 426, 426, 467, 467, 475, 475, 498, 498, 506, 506, 625, 625, 640, 640, 667, 667, 668, 668, 724, 724, 726, 726, 751, 751, 766, 766, 844, 844, 851, 851, 999, 999, 1004, 1004, 1144, 1144, 1172, 1172, 1264, 1264, 1273, 1273, 1338, 1338, 1371, 1371, 1387, 1387, 1457, 1457], "q = (0, 1/2, 1/2)": [60, 60, 75, 75, 83, 83, 83, 83, 99, 99, 100, 100, 117, 117, 126, 126, 150, 150, 158, 158, 164, 164, 168, 168, 193, 193, 212, 212, 214, 214, 236, 236, 240, 240, 250, 250, 257, 257, 274, 274, 285, 285, 288, 288, 323, 323, 333, 333, 344, 344, 358, 358, 373, 373, 393, 393, 408, 408, 424, 424, 473, 473, 473, 473, 500, 500, 506, 506, 628, 628, 636, 636, 668, 668, 669, 669, 724, 724, 726, 726, 751, 751, 766, 766, 846, 846, 850, 850, 999, 999, 1004, 1004, 1145, 1145, 1172, 1172, 1265, 1265, 1272, 1272, 1348, 1348, 1351, 1351, 1398, 1398, 1457, 1457], "q = (1/2, 1/2, 1/2)": [63, 63, 77, 77, 83, 83, 91, 91, 103, 103, 107, 107, 117, 117, 136, 136, 149, 149, 159, 159, 168, 168, 170, 170, 188, 188, 212, 212, 218, 218, 234, 234, 236, 236, 245, 245, 269, 269, 271, 271, 278, 278, 291, 291, 322, 322, 336, 336, 343, 343, 352, 352, 370, 370, 389, 389, 407, 407, 432, 432, 469, 469, 473, 473, 497, 497, 507, 507, 628, 628, 635, 635, 667, 667, 671, 671, 727, 727, 742, 742, 746, 746, 760, 760, 846, 846, 849, 849, 999, 999, 1004, 1004, 1148, 1148, 1165, 1165, 1269, 1269, 1271, 1271, 1347, 1347, 1358, 1358, 1404, 1404, 1424, 1424], "q = (1/2, 1/2, 0)": [66, 66, 72, 72, 85, 85, 93, 93, 98, 98, 112, 112, 119, 119, 135, 135, 147, 147, 159, 159, 166, 166, 173, 173, 187, 187, 204, 204, 214, 214, 231, 231, 241, 241, 248, 248, 268, 268, 273, 273, 283, 283, 291, 291, 322, 322, 323, 323, 350, 350, 354, 354, 373, 373, 391, 391, 407, 407, 430, 430, 466, 466, 474, 474, 495, 495, 509, 509, 626, 626, 638, 638, 667, 667, 670, 670, 727, 727, 742, 742, 746, 746, 760, 760, 845, 845, 850, 850, 999, 999, 1004, 1004, 1147, 1147, 1167, 1167, 1267, 1267, 1273, 1273, 1342, 1342, 1371, 1371, 1390, 1390, 1429, 1429]}, "dispersion_cm-1": {"(ζ, 0, 0)": {"ζ = 0": [0, 0, 0, 57, 68, 72, 72, 80, 87, 89, 92, 100, 115, 124, 128, 130, 143, "…", 1348, 1378, 1381, 1405, 1427], "ζ = 1/4*": [23, 29, 51, 65, 71, 78, 78, 79, 82, 89, 90, 99, 117, 122, 127, "…", 1348, 1377, 1381, 1391, 1428], "ζ = 1/2": [45, 50, 62, 62, 70, 74, 83, 83, 85, 91, 95, 101, 118, 123, 127, "…", 1348, 1377, 1381, 1381, 1426]}, "(0, ζ, 0)": {"ζ = 0": [0, 0, 0, 57, 68, 72, 72, 80, 88, 89, 92, 100, 115, 117, 124, 138, 140, "…", 1370, 1376, 1381, 1427, 1464], "ζ = 1/4*": [28, 57, 67, 68, 70, 78, 81, 87, 91, 95, 100, 100, 114, 127, 134, "…", 1373, 1373, 1387, 1440, 1463], "ζ = 1/2": [58, 58, 77, 77, 82, 82, 85, 85, 99, 99, 104, 104, 118, 118, 127, 127, 146, 146, 159, 159, 165, 165, 171, 171, 188, 188, 208, 208, 214, 214, "…", 1273, 1273, 1338, 1338, 1371, 1371, 1387, 1387, 1457, 1457]}, "(0, 0, ζ)": {"ζ = 0": [0, 0, 0, 57, 68, 72, 72, 80, 87, 90, 92, 100, 115, 118, 124, 128, 143, "…", 1348, 1381, 1405, 1427, 1438], "ζ = 1/4*": [17, 25, 44, 52, 65, 68, 76, 76, 90, 90, 94, 100, 117, 120, 124, "…", 1347, 1384, 1401, 1430, 1437], "ζ = 1/2": [32, 32, 52, 52, 68, 68, 76, 76, 90, 90, 98, 98, 122, 122, 124, 124, 138, 138, 148, 148, 161, 161, 173, 173, 184, 184, 186, 186, 202, 202, "…", 1285, 1285, 1339, 1339, 1346, 1346, 1393, 1393, 1434, 1434]}}, "density_of_states": {"bin_width_cm-1": 100, "percent_of_modes": [10, 15, 15, 12, 9, 2, 7, 7, 4, 1, 3, 4, 4, 6, 2]}, "mean_frequency_cm-1": 525, "mean_frequency_by_element_cm-1": {"Ba": 105, "Mg": 332, "B": 904, "O": 496}, "debye_temperature_of_the_mean_frequency_K": 1007, "widest_gap_cm-1": 148, "branch_groups": [{"branches": 68, "range_cm-1": [0, 511], "kinetic_energy_percent": {"O": 58, "Ba": 18, "Mg": 17}}, {"branches": 4, "range_cm-1": [624, 642], "kinetic_energy_percent": {"O": 80, "B": 17}}, {"branches": 4, "range_cm-1": [666, 677], "kinetic_energy_percent": {"O": 79, "B": 20}}, {"branches": 8, "range_cm-1": [723, 769], "kinetic_energy_percent": {"B": 73, "O": 27}}, {"branches": 4, "range_cm-1": [844, 851], "kinetic_energy_percent": {"O": 83, "B": 16}}, {"branches": 4, "range_cm-1": [999, 1008], "kinetic_energy_percent": {"O": 99}}, {"branches": 4, "range_cm-1": [1141, 1231], "kinetic_energy_percent": {"B": 63, "O": 37}}, {"branches": 4, "range_cm-1": [1257, 1294], "kinetic_energy_percent": {"B": 70, "O": 30}}, {"branches": 8, "range_cm-1": [1334, 1464], "kinetic_energy_percent": {"B": 72, "O": 28}}], "zero_point_energy_meV_per_atom": 97.6, "vibrational_free_energy_meV_per_atom": {"50 K": 97, "100 K": 96, "200 K": 87, "298 K": 73, "600 K": -2, "1000 K": -152}, "vibrational_entropy_J_per_K_mol_atoms": {"50 K": 1.4, "100 K": 4.7, "200 K": 11.4, "298 K": 17.0, "600 K": 30.0, "1000 K": 41.4}, "isochoric_heat_capacity_J_per_K_mol_atoms": {"50 K": 2.9, "100 K": 6.9, "200 K": 12.5, "298 K": 15.8, "600 K": 21.0, "1000 K": 23.3}, "isochoric_specific_heat_at_298_K_J_per_g_K": 0.542, "mean_on_site_force_constant_N_per_m": {"Ba": 116, "Mg": 180, "B": 631, "O": 346}, "rms_displacement_along_one_axis_at_298_K_Å": {"Ba": 0.091, "Mg": 0.088, "B": 0.087, "O": 0.103}, "rms_displacement_along_one_axis_at_0_K_Å": {"Ba": 0.037, "Mg": 0.051, "B": 0.054, "O": 0.06}, "rms_displacement_by_axis_at_298_K_Å": {"Ba": {"a": 0.097, "b": 0.086, "c": 0.087}, "Mg": {"a": 0.103, "b": 0.083, "c": 0.076}, "B": {"a": 0.101, "b": 0.078, "c": 0.077}, "O": {"a": 0.128, "b": 0.087, "c": 0.091}}}, "ground_state": {"method": "r²SCAN", "program": "dft", "energy_above_hull_meV_per_atom": 0, "magnetic_order": "none"}, "notes_on_the_results": {"notes": ["The zone's boundary is listed only where a wave doubles the cell. The softest mode there has 54% of its kinetic energy on Ba and 29% on O, and moves the atoms mostly along a."]}, "run_times": {"this_property": ["r²SCAN single point (36 atoms, 32 k-points): 29 s on 4 vCPUs (AMD EPYC).", "r²SCAN single point, 246 runs: from 8 s (36 atoms, 32 k-points) to 31 s (72 atoms, 16 k-points) on 16 vCPUs, summing to 80 min.", "r²SCAN DFPT permittivity and Born charges with their ground state (36 atoms, 24 k-points, further k-points of its own for the field's response): 29 s on 16 vCPUs (AMD EPYC).", "phonopy, phonon spectrum and thermal properties from given force constants (36 atoms): 11 s on 4 vCPUs (AMD EPYC).", "phonopy, phonon density of states from given force constants (36 atoms): 5 s on 4 vCPUs (AMD EPYC).", "phonopy, phonon dispersion from given force constants (36 atoms): 2 s on 4 vCPUs (AMD EPYC).", "Together these used 21 vCPU-hours."]}}